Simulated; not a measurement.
{"formula": "In4SiS4", "space_group": "Cc", "property": "Seebeck coefficient against doping and temperature", "of": {"carriers": "electrons"}, "method": {"name": "Boltzmann equation at a constant relaxation time, on r²SCAN's bands with spin–orbit coupling and without rVV10", "program": "The DFT code and BoltzTraP2 26.3.1", "known_error": "In our tests on 18 doped crystals with gaps under 1 eV in r²SCAN, it missed 76 measured coefficients by 24 μV/K in the median, and nine in ten by under 100. Our checks add no k-points between the lines that a note describes, so a value can occasionally be off by several times what they show, above all where many bands cross near an edge, as in a supercell."}, "notes": ["Each mass is that of one parabolic band with as many electrons and the same conductivity or Seebeck coefficient. Those are of the electrons alone, and count the undoped crystal's own among them.", "The values without an axis are for grains of all orientations side by side. In so low a symmetry the axes are the conductivity's principal ones, which are found anew at each doping and temperature.", "While one sign of carrier conducts, the coefficient depends on how the relaxation time changes with energy, and not on its length. The second set of values has scattering in proportion to the density of states, which in doped crystals missed measurements by more, nearly always falling short, and sometimes had the wrong sign.", "The highest power factor is sought among the dopings of 10¹⁷ to 10²¹ per cm³ that give the coefficient the carriers' own sign, and leave the Fermi level within 0.5 eV of the gap.", "Doping only moves the Fermi level in the static crystal's bands, which is crude at 10²¹ per cm³. Phonon drag and polarons are left out, and whether the crystal can be so doped or so heated isn't calculated."], "caution": "Some of these results are doubtful; see the notes after them.", "structure": {"cell": {"a": 13.619, "b": 10.829, "c": 6.843, "beta": 115.15}, "sites": [["In", "4a", 0, 0.1101, 0], ["In", "4a", 0.1755, 0.3877, 0.2787], ["In", "4a", 0.0449, 0.3902, 0.5886], ["In", "4a", 0.2329, 0.1072, 0.4587], ["Si", "4a", 0.3114, 0.2576, 0.9741], ["S", "4a", 0.1522, 0.19, 0.7898], ["S", "4a", 0.3097, 0.4426, 0.0816], ["S", "4a", 0.4018, 0.2462, 0.7841], ["S", "4a", 0.3974, 0.1483, 0.2538]], "relaxed_in": "r²SCAN+rVV10", "starting_structure": "a guess, made by putting other elements into another crystal's structure, and relaxing or resizing it with learned potentials"}, "values": {"net_doping_per_cm3": [1e+18, 1e+19, 1e+20, 1e+21], "seebeck_coefficient_microvolt_per_K": {"300 K": [-559, -363, -184, -49], "600 K": [-654, -456, -262, -81], "900 K": [-402, -490, -298, -106]}, "seebeck_coefficient_with_scattering_by_density_of_states_microvolt_per_K": {"300 K": [-486, -291, -118, -25], "600 K": [-589, -392, -202, -60], "900 K": [-322, -442, -255, -87]}, "seebeck_coefficient_by_axis_microvolt_per_K": {"best conducting": {"300 K": [-561, -365, -185, -47], "600 K": [-653, -456, -261, -78], "900 K": [-545, -491, -296, -101]}, "second": {"300 K": [-551, -355, -175, -45], "600 K": [-644, -447, -254, -76], "900 K": [-211, -478, -292, -101]}, "third": {"300 K": [-574, -379, -203, -60], "600 K": [-676, -478, -283, -99], "900 K": [-465, -512, -319, -125]}}, "conductivity_over_relaxation_time_1e18_per_ohm_m_s": {"300 K": [0.032, 0.32, 3.1, 26], "600 K": [0.028, 0.28, 2.8, 22], "900 K": [0.037, 0.24, 2.4, 19]}, "conductivity_over_relaxation_time_by_axis_1e18_per_ohm_m_s": {"best conducting": {"300 K": [0.048, 0.48, 4.7, 39], "600 K": [0.043, 0.43, 4.2, 33], "900 K": [0.05, 0.37, 3.6, 29]}, "second": {"300 K": [0.035, 0.35, 3.3, 24], "600 K": [0.029, 0.29, 2.8, 21], "900 K": [0.044, 0.24, 2.3, 18]}, "third": {"300 K": [0.012, 0.12, 1.3, 14], "600 K": [0.013, 0.13, 1.3, 12], "900 K": [0.018, 0.12, 1.2, 11]}}, "undoped_seebeck_coefficient_microvolt_per_K": {"600 K": 78, "900 K": 42}, "undoped_seebeck_coefficient_with_scattering_by_density_of_states_microvolt_per_K": {"600 K": 161, "900 K": 116}, "undoped_seebeck_coefficient_by_axis_microvolt_per_K": {"best conducting": {"600 K": 392, "900 K": 279}, "second": {"600 K": -292, "900 K": -229}, "third": {"600 K": -155, "900 K": -128}}, "undoped_conductivity_over_relaxation_time_1e18_per_ohm_m_s": {"600 K": 0.00073, "900 K": 0.029}, "undoped_conductivity_over_relaxation_time_by_axis_1e18_per_ohm_m_s": {"best conducting": {"600 K": 0.0011, "900 K": 0.044}, "second": {"600 K": 0.00075, "900 K": 0.03}, "third": {"600 K": 0.00032, "900 K": 0.013}}, "undoped_carriers_of_each_sign_per_cm3": {"600 K": 1.2e+16, "900 K": 5.5e+17}, "fermi_level_above_the_conduction_band_bottom_eV": {"300 K": [-0.1, -0.04, 0.04, 0.18], "600 K": [-0.26, -0.14, -0.01, 0.17], "900 K": [-0.43, -0.27, -0.08, 0.15]}, "conductivity_mass_in_electron_masses": {"300 K": [0.89, 0.89, 0.9, 1.1], "600 K": [0.99, 1.0, 1.0, 1.3], "900 K": [1.2, 1.2, 1.2, 1.5]}, "seebeck_mass_in_electron_masses": {"300 K": [1.7, 1.7, 1.8, 1.6], "600 K": [1.7, 1.7, 1.7, 1.4], "900 K": [1.6, 1.6, 1.6, 1.3]}, "highest_power_factor_over_relaxation_time_1e10_W_per_m_K2_s": {"300 K": 12, "600 K": 24, "900 K": 29}, "doping_at_that_power_factor_per_cm3": {"300 K": 3e+20, "600 K": 3e+20, "900 K": 4e+20}, "seebeck_coefficient_at_that_power_factor_microvolt_per_K": {"300 K": -123, "600 K": -170, "900 K": -182}, "gap_of_these_bands_eV": 0.97}, "ground_state": {"method": "r²SCAN+rVV10", "program": "dft", "energy_above_hull_meV_per_atom": 93, "magnetic_order": "none"}, "notes_on_the_results": {"notes": ["The undoped crystal's own electrons and holes change the coefficient by 10 μV/K or more up to 10¹⁸ per cm³ at 900 K, and the second set's often at heavier doping and lower temperature too. Those values hang on the gap, and on giving electrons and holes the same relaxation time. r²SCAN usually makes a gap too narrow. HSE06 gives these bands a gap of 1.18 eV.", "The bands have a gap of 0.97 eV, against a gap of 1.00 eV without spin–orbit coupling.", "Within 0.3 eV of their bottom, the conduction bands have minima at a point near k = (0.29, 0, −0.1) (2 valleys, in one spin–orbit branch), at Γ (one valley, in one spin–orbit branch, 0.01 eV higher) and at the zone-boundary point k = (0.5, 0.5, −0.5) (2 valleys, 0.11 eV higher). Here k is in the reciprocal axes of the conventional cell. Valleys with a barrier of under 15 meV between them count as one. Where the coupling parts the spins, a valley that is named for a point may lie beside it. Where two bands cross, the interpolation can make the crossing look like a valley.", "The sums count the calculated bands' states within 1.2 eV of the band edges, with BoltzTraP2's limit on the Fermi function's argument (fd._FD_XMAX) set to 60. For the second set, our script finds the mean squared velocity at each energy in bins of 0.005 meV, on up to eight randomly shifted k-meshes.", "BoltzTraP2 interpolated the bands from 1,135 k-points that symmetry leaves distinct, and misses further points near the edges by about 1 meV. The crystal's lattice planes lie up to 8.1 Å apart, so each k-point near a band edge was put on a line of 16 across the zone, at right angles to those planes. As a check, the sums were repeated with lines of half as many, with other random shifts. That changes the given tables of Seebeck coefficients and conductivities by 1% or less, with a coefficient's size taken as at least 86 μV/K and at most 500.", "The undoped values hang on the gap, and the coefficient above all on the assumption that electrons and holes have the same relaxation time. At 600 K they hold only for a perfect crystal, since a real one's defects can outnumber so few carriers. At 300 K so few carriers cross the gap that they aren't given.", "The remaining notes are on the crystal's structure and ground state.", "The crystal's relaxation moved far from the starting structure.", "At its size, the gap in r²SCAN+rVV10 is typically 20 to 40% too narrow, by our tests, and can be under half the real one."]}, "run_times": {"this_property": ["r²SCAN single point (18 atoms, 24 k-points): 30 s on 4 vCPUs (AMD EPYC).", "r²SCAN single point (18 atoms, 96 k-points): 18 s on 16 vCPUs (AMD EPYC).", "r²SCAN single point with band energies, 3 runs (18 atoms, 24 k-points): from 14 s (bands at 23 k-points) to 23 s (bands at 67 k-points) on 16 vCPUs (AMD EPYC), summing to 56 s.", "r²SCAN single point with band energies (18 atoms, 24 k-points, bands at 15 k-points): 46 s on 4 vCPUs (AMD EPYC).", "r²SCAN+SOC single point with band energies, 4 runs (18 atoms, 24 k-points): from 46 s (bands at 33 k-points) to 2.4 min (bands at 182 k-points) on 16 vCPUs (AMD EPYC), summing to 6.9 min.", "r²SCAN+SOC single point with band energies, 3 runs (18 atoms, 24 k-points): from 4.0 min (bands at 233 k-points) to 7.5 min (bands at 232 k-points) on 16 vCPUs (Intel Xeon), summing to 16 min.", "BoltzTraP2, band interpolation and Boltzmann transport, 2 runs (18 atoms, 18 bands): 18 s (925 irreducible k-points) and 24 s (1,135 irreducible k-points) on 4 vCPUs (AMD EPYC).", "BoltzTraP2, band interpolation and search for valleys (18 atoms, 18 bands, 444 irreducible k-points): 2 s on 4 vCPUs (Intel Xeon).", "Together these used 6.7 vCPU-hours."]}}